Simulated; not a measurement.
{"formula": "CsCr3Se3", "space_group": "P6_3/m", "property": "effective masses", "method": {"name": "r²SCAN without spin–orbit coupling or phonons, as the bare bands' conductivity masses, averaged over each edge's carriers at 300 K", "program": "The DFT code and BoltzTraP2 26.3.1", "known_error": "We have no test on magnets or on bands as narrow as its holes', whose masses depend strongly on the functional, and whose real carriers often hop as small polarons."}, "notes": ["A carrier's mass is the harmonic mean over directions.", "The distance to the next band is the least at one k-point, among the states within 0.1 eV of the edge.", "The moments are held in their order, which a real crystal may have lost at 300 K. Another order, even of nearly the same energy, can halve or double a heavy mass.", "The remaining notes are on the crystal's structure and ground state.", "r²SCAN can choose the wrong magnetic order, or give one to a crystal that really has none."], "caution": "Some of these results are doubtful; see the notes after them.", "structure": {"cell": {"a": 9.642, "c": 4.542}, "sites": [["Cs", "2c", "1/3", "2/3", 0.25], ["Cr", "6h", 0.0294, 0.1935, 0.25], ["Se", "6h", 0.3251, 0.2749, 0.25]], "relaxed_in": "r²SCAN", "starting_structure": "a guess, made by putting other elements into another crystal's structure, and relaxing or resizing it with learned potentials"}, "values": {"electron_mass_mₑ": 1.1, "electron_masses_by_direction_mₑ": {"in the ab plane": 6.4, "along c": 0.42}, "electron_density_of_states_mass_mₑ": 3.3, "effective_density_of_conduction_states_at_300_K_per_cm3": 1.5e+20, "conduction_bottom_at": "M", "distance_to_the_next_conduction_band_of_its_spin_eV": 0.02, "hole_mass_mₑ": 6.9, "hole_masses_by_direction_mₑ": {"in the ab plane": 42, "along c": 2.6}, "hole_density_of_states_mass_mₑ": 9.5, "effective_density_of_valence_states_at_300_K_per_cm3": 7.3e+20, "valence_top_at": "M", "distance_to_the_next_valence_band_of_its_spin_eV": 0.05}, "ground_state": {"method": "r²SCAN", "program": "dft", "energy_above_hull_meV_per_atom": 0, "magnetic_order": "antiferromagnetic"}, "notes_on_the_results": {"notes": ["The gap of these bands, 0.90 eV, is well under HSE06's, 1.68, but HSE06 can overstate the gaps of such compounds, so either may be the nearer.", "The remaining notes are on the crystal's structure and ground state.", "Without a U, the gap in r²SCAN of a compound with moments on an open d shell can be several times too narrow."]}, "run_times": {"this_property": ["r²SCAN single point with band energies, 5 runs (14 atoms, 128 k-points, spin-polarised): from 35 s (bands at 25 k-points) to 2.2 min (bands at 320 k-points) on 16 vCPUs (Intel Xeon), summing to 7.1 min.", "BoltzTraP2, band interpolation and Boltzmann transport (14 atoms, 16 bands, 348 irreducible k-points): 7 s on 4 vCPUs (AMD EPYC).", "Together these used 1.9 vCPU-hours."]}}